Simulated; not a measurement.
{"material": "R-3m SnSb₂Te₄(0001) on F-43m AlP(110)", "family": "junctions of semiconductors and insulators", "design": {"substrate": "AlP", "film": "SnSb2Te4", "fit": 1}, "method": "One abrupt interface between two stoichiometric slabs in vacuum, at 0 K, with the film strained to the substrate. Indices are on the axes of each space group's standard setting. Each crystal was relaxed beforehand in r²SCAN+rVV10 in VASP. The learned potential PET-MAD ranked its faces and endings, and with D3 chose the arrangement, and but for magnetic metals and some other magnets set the film's thinning and inner displacements and each slab's far face, which DFT holds as they are. r²SCAN+rVV10 in our DFT code (PAW, 480 eV, dipole correction) relaxed up to 6 Å on each side of the interface, and the same atoms of each slab alone, for up to three pairs of endings. The values are those of the pair with the highest work of separation less the cost of its two cuts, which is the potential's less what the bare slabs gain in DFT. Band edges are those of the unstrained bulk crystals in HSE06, plus any spin–orbit shift from r²SCAN in VASP, lined up by the atoms' potentials in each slab's middle, and followed to the interface along any field there.", "check_against_measurements": {"summary": "The valence offsets were compared with published measurements on 103 pairs, whatever face was measured, and the conduction offsets on 40, many of them derived from measured gaps. They were 0.91 and 0.93 eV off (root mean square). Half of the valence offsets were within 0.38 eV, but 19 missed by over 1 eV, and the worst by 3.9 eV. Sorted afterwards, those with a face that is said to be made neutral by a partly filled plane, or with a warning of a field, did no better than predicting no change, and those with a gap of over 6 eV were about 1.2 eV off. The work and the dipole are unchecked. About a fifth of the library was added after this comparison: most of its magnets, ordered alloys and semimetals, every crystal of over 24 atoms, and those with Pr, Nd or a noble gas.", "properties": {"valence offset": {"bar": "missed, with a mean error in a change of 0.92 eV, against a bar of 0.35 and 1.76 for predicting no change", "least_change_taken_as_resolved": "0.95 eV"}, "conduction offset": {"bar": "missed, with a mean error in a change of 0.70 eV, against a bar of 0.35 and 1.42 for predicting no change", "least_change_taken_as_resolved": "0.95 eV"}}}, "known_limit": "Our DFT code often warns that a k-mesh, which is shifted off Γ, lacks the crystal's symmetry. For 107 bulk crystals with that warning, the HSE06 gaps were within 0.1 eV of VASP's. Its effect on the slabs is untested.", "warnings": ["Spin–orbit coupling may close or invert SnSb₂Te₄'s gap, which these edges don't allow for, so they may be out by a few tenths of an eV.", "Nothing tests how far the two crystals would react in time, or whether this interface could be grown. Other faces, endings or oxygen contents can give very different values."], "substrate": {"formula": "AlP", "space_group": "F-43m", "lattice_lengths_A": [5.464, 5.464, 5.464], "face": "(110)", "cells_in_the_ending": 1, "outer_planes_before_relaxing": "AlP, AlP at 1.9 Å", "on_the_relaxed_bare_face": "each element's outermost atom lies at a depth of 0.0 Å for P and 0.6 Å for Al", "hse06_gap_eV": 2.27, "r2scan_rvv10_gap_without_spin_orbit_coupling_eV": 1.86, "spin_orbit_coupling_included": false, "bare_ionisation_energy_eV": 6.28, "bare_electron_affinity_eV": 4.02}, "film": {"formula": "SnSb2Te4", "space_group": "R-3m", "lattice_lengths_A": [4.333, 4.333, 42.31], "face": "(0001)", "cells_in_the_ending": 1, "outer_planes_before_relaxing": "Te, Sb at 1.7 Å", "on_the_relaxed_bare_face": "each element's outermost atom lies at a depth of 0.0 Å for Te, 1.6 Å for Sb and 5.4 Å for Sn", "note": "The lattice lengths are the unstrained crystal's, and the bare levels the strained film's.", "hse06_gap_eV": 0.22, "r2scan_rvv10_gap_without_spin_orbit_coupling_eV": 0.43, "spin_orbit_coupling_included": true, "bare_ionisation_energy_eV": 4.87, "bare_electron_affinity_eV": 4.65}, "fit": "5 cells of SnSb₂Te₄(0001) on 4 of AlP(110), with [10-10] along [1-10], in 84.4 Å² and 150 atoms; the film is strained by +3.0% and +0.9% in the plane and −2.5% along its normal", "values": {"valence_offset_eV": 0.79, "conduction_offset_eV": -1.26, "work_of_separation_J_per_m2": 0.33, "shortest_distance_across_A": 2.89, "interface_dipole_eV": -0.62, "alignment": "straddling (type I), with the lower conduction edge in SnSb₂Te₄ and the higher valence edge in SnSb₂Te₄"}, "standard_errors": {}, "definitions": {"valence_offset_eV": "The film's valence edge less the substrate's.", "conduction_offset_eV": "The film's conduction edge less the substrate's.", "work_of_separation_J_per_m2": "The energy to part the interface into two relaxed slabs, with the film still strained.", "shortest_distance_across_A": "The shortest distance between an atom of the substrate and one of the film.", "interface_dipole_eV": "How far joining raises the film's levels against the substrate's, from where a common vacuum level puts them."}, "search": ["the learned potential PET-MAD, with D3's dispersion, relaxed 32 placings, and has a work of separation of 0.35 J/m² for this one", "AlP ends, before relaxing and in one cell of its face, in AlP, AlP at 1.9 Å", "SnSb₂Te₄ ends, before relaxing and in one cell of its face, in Te, Sb at 1.7 Å"], "other_endings": [], "bonding": "shortest distance across 2.89 Å (Te–Al, the film's atom first); contacts within 1.17 times their covalent radii and 0.7 Å of both atoms' shortest: Te–Al 2.4 per nm² at 2.89–2.95 Å", "structure": {"cell_A": [[-7.727, 0.0, 0.0], [-3.863, -10.927, 0.0], [0.0, 0.0, 60.48]], "symbols": "Al P Al P Al P Al P Al P Al P Al P Al P Al P Al P Al P Al P Al P Al P Al P Al P Al P Al P Al P Al P Al P Al P Al P Al P Al P Al P Al P Al P Al P Al P Al P Al P Al P Al P Al P Al P Al P Al P Al P Al P Te Sb Te Sn Te Sb Te Te Sb Te Sn Te Sb Te Te Sb Te Sn Te Sb Te Te Sb Te Sn Te Sb Te Te Sb Te Sn Te Sb Te Te Sb Te Sn Te Sb Te Te Sb Te Sn Te Sb Te Te Sb Te Sn Te Sb Te Te Sb Te Sn Te Sb Te Te Sb Te Sn Te Sb Te", "substrate_atoms": 80, "positions_from_the_learned_potential_A": [[-5.8, -3.14, 8.54], [-7.73, -4.24, 7.93], [-7.73, -5.46, 9.96], [-5.8, -1.36, 10.05], [-5.79, -2.75, 11.99], [-7.73, -4.12, 11.95], [-7.73, -5.46, 13.9], [-5.8, -1.37, 13.9], [-5.8, -2.73, 15.83], [-7.73, -4.1, 15.83], [-7.73, -5.46, 17.76], [-5.8, -1.37, 17.76], [-5.8, -2.73, 19.69], [-7.73, -4.1, 19.69], [-7.72, -5.45, 21.63], [-5.8, -1.39, 21.63], [-5.78, -2.71, 23.61], [-7.73, -4.07, 23.58], [-7.75, -5.65, 25.32], [-5.75, -1.42, 25.57], [-1.94, -3.14, 8.54], [-3.87, -4.24, 7.93], [-3.86, -5.46, 9.96], [-1.93, -1.36, 10.05], [-1.93, -2.75, 11.99], [-3.86, -4.12, 11.95], [-3.86, -5.46, 13.9], [-1.93, -1.37, 13.9], [-1.93, -2.73, 15.83], [-3.86, -4.1, 15.83], [-3.86, -5.46, 17.76], [-1.93, -1.37, 17.76], [-1.93, -2.73, 19.69], [-3.86, -4.1, 19.69], [-3.86, -5.46, 21.62], [-1.93, -1.39, 21.62], [-1.95, -2.72, 23.6], [-3.87, -4.11, 23.59], [-3.87, -5.86, 25.16], [-1.95, -1.43, 25.54], [-5.8, -8.6, 8.54], [-7.73, -9.7, 7.93], [-7.73, -10.92, 9.96], [-5.8, -6.83, 10.05], [-5.79, -8.21, 11.99], [-7.73, -9.59, 11.95], [-3.86, 0.0, 13.9], [-5.8, -6.83, 13.9], [-5.8, -8.2, 15.83], [-7.73, -9.56, 15.83], [-3.86, 0.0, 17.76], [-5.8, -6.83, 17.76], [-5.8, -8.2, 19.69], [-7.73, -9.56, 19.69], [-3.86, -0.03, 21.6], [-5.79, -6.82, 21.61], [-5.82, -8.2, 23.54], [-7.73, -9.57, 23.49], [-3.83, -0.06, 25.35], [-5.86, -6.99, 25.54], [-9.66, -8.6, 8.54], [-3.87, -9.7, 7.93], [-3.86, -10.92, 9.96], [-9.66, -6.83, 10.05], [-9.66, -8.21, 11.99], [-3.86, -9.59, 11.95], [0.0, 0.0, 13.9], [-9.66, -6.83, 13.9], [-9.66, -8.2, 15.83], [-3.86, -9.56, 15.83], [0.0, 0.0, 17.76], [-9.66, -6.83, 17.76], [-9.66, -8.2, 19.69], [-3.86, -9.56, 19.69], [-7.73, -0.01, 21.62], [-9.65, -6.82, 21.6], [-9.64, -8.2, 23.53], [-3.86, -9.54, 23.54], [-7.71, -0.24, 25.24], [-9.63, -7.0, 25.53], [-5.2, -8.72, 52.55], [-3.9, -6.53, 50.92], [-6.45, -6.54, 48.97], [-5.14, -8.72, 47.14], [-3.85, -6.54, 45.31], [-6.41, -6.53, 43.37], [-5.12, -8.72, 41.75], [-3.87, -6.54, 38.77], [-6.44, -6.54, 37.16], [-5.14, -8.72, 35.22], [-3.85, -6.54, 33.39], [-6.43, -6.55, 31.65], [-5.14, -8.76, 29.56], [-7.56, -9.16, 27.62], [-9.06, -10.91, 52.55], [-7.76, -8.72, 50.92], [-10.32, -8.72, 48.97], [-9.0, -10.91, 47.14], [-7.71, -8.72, 45.31], [-10.28, -8.72, 43.37], [-8.98, -10.91, 41.75], [-7.73, -8.72, 38.77], [-10.3, -8.72, 37.16], [-9.01, -10.91, 35.22], [-7.72, -8.72, 33.39], [-10.3, -8.7, 31.47], [-8.86, -10.91, 29.49], [-11.45, -10.75, 28.03], [-5.2, -4.35, 52.55], [-3.9, -2.16, 50.92], [-6.45, -2.16, 48.97], [-5.14, -4.35, 47.14], [-3.85, -2.17, 45.31], [-6.41, -2.16, 43.37], [-5.12, -4.35, 41.75], [-3.87, -2.17, 38.77], [-6.44, -2.17, 37.16], [-5.14, -4.35, 35.22], [-3.85, -2.16, 33.39], [-6.43, -2.14, 31.69], [-5.17, -4.31, 29.7], [-7.64, -4.33, 27.87], [-1.34, -2.16, 52.55], [-3.9, -10.9, 50.92], [-6.45, -10.91, 48.97], [-1.28, -2.16, 47.14], [-11.57, -10.91, 45.31], [-6.41, -10.91, 43.37], [-1.25, -2.17, 41.75], [-3.87, -10.91, 38.77], [-6.44, -10.91, 37.16], [-1.28, -2.17, 35.22], [-11.58, -10.91, 33.39], [-6.33, -10.91, 31.46], [-1.31, -2.13, 29.61], [-3.77, -2.33, 28.04], [-9.06, -6.53, 52.55], [-7.76, -4.35, 50.92], [-2.59, -4.35, 48.97], [-9.0, -6.54, 47.14], [-7.71, -4.35, 45.31], [-2.55, -4.35, 43.37], [-8.98, -6.54, 41.75], [-7.73, -4.35, 38.77], [-2.58, -4.35, 37.16], [-9.01, -6.54, 35.22], [-7.72, -4.35, 33.39], [-2.45, -4.39, 31.42], [-9.0, -6.4, 29.56], [-3.8, -6.31, 28.1]], "relaxed_positions_A": [[-5.8, -3.14, 8.54], [-7.73, -4.24, 7.93], [-7.73, -5.46, 9.96], [-5.8, -1.36, 10.05], [-5.79, -2.75, 11.99], [-7.73, -4.12, 11.95], [-7.73, -5.46, 13.9], [-5.8, -1.37, 13.9], [-5.8, -2.73, 15.83], [-7.73, -4.1, 15.83], [-7.73, -5.46, 17.76], [-5.8, -1.37, 17.76], [-5.8, -2.73, 19.69], [-7.73, -4.1, 19.69], [-7.72, -5.46, 21.63], [-5.8, -1.39, 21.63], [-5.79, -2.73, 23.6], [-7.72, -4.1, 23.58], [-7.72, -5.67, 25.33], [-5.77, -1.48, 25.59], [-1.94, -3.14, 8.54], [-3.87, -4.24, 7.93], [-3.86, -5.46, 9.96], [-1.93, -1.36, 10.05], [-1.93, -2.75, 11.99], [-3.86, -4.12, 11.95], [-3.86, -5.46, 13.9], [-1.93, -1.37, 13.9], [-1.93, -2.73, 15.83], [-3.86, -4.1, 15.83], [-3.86, -5.46, 17.76], [-1.93, -1.37, 17.76], [-1.93, -2.73, 19.69], [-3.86, -4.1, 19.69], [-3.86, -5.46, 21.62], [-1.93, -1.39, 21.63], [-1.92, -2.73, 23.6], [-3.86, -4.1, 23.58], [-3.85, -5.84, 25.15], [-1.92, -1.47, 25.57], [-5.8, -8.6, 8.54], [-7.73, -9.7, 7.93], [-7.73, -10.92, 9.96], [-5.8, -6.83, 10.05], [-5.79, -8.21, 11.99], [-7.73, -9.59, 11.95], [-3.86, 0.0, 13.9], [-5.8, -6.83, 13.9], [-5.8, -8.2, 15.83], [-7.73, -9.56, 15.83], [-3.86, 0.0, 17.76], [-5.8, -6.83, 17.76], [-5.8, -8.2, 19.69], [-7.73, -9.56, 19.69], [-3.86, -0.03, 21.59], [-5.79, -6.84, 21.62], [-5.8, -8.18, 23.58], [-7.72, -9.55, 23.49], [-3.85, -0.3, 25.08], [-5.82, -6.98, 25.59], [-9.66, -8.6, 8.54], [-3.87, -9.7, 7.93], [-3.86, -10.92, 9.96], [-9.66, -6.83, 10.05], [-9.66, -8.21, 11.99], [-3.86, -9.59, 11.95], [0.0, 0.0, 13.9], [-9.66, -6.83, 13.9], [-9.66, -8.2, 15.83], [-3.86, -9.56, 15.83], [0.0, 0.0, 17.76], [-9.66, -6.83, 17.76], [-9.66, -8.2, 19.69], [-3.86, -9.56, 19.69], [-7.72, -0.0, 21.63], [-9.66, -6.83, 21.61], [-9.64, -8.18, 23.56], [-3.85, -9.54, 23.56], [-7.71, -0.23, 25.27], [-9.62, -6.99, 25.57], [-5.19, -8.7, 52.71], [-3.88, -6.51, 51.09], [-6.44, -6.51, 49.14], [-5.13, -8.7, 47.31], [-3.83, -6.52, 45.47], [-6.4, -6.51, 43.53], [-5.1, -8.7, 41.92], [-3.86, -6.52, 38.94], [-6.43, -6.52, 37.33], [-5.13, -8.7, 35.39], [-3.84, -6.51, 33.55], [-6.41, -6.53, 31.75], [-5.19, -8.67, 29.74], [-7.63, -8.82, 28.01], [-9.05, -10.88, 52.71], [-7.75, -8.69, 51.09], [-10.3, -8.7, 49.14], [-8.99, -10.89, 47.31], [-7.7, -8.7, 45.47], [-10.26, -8.7, 43.53], [-8.97, -10.89, 41.92], [-7.72, -8.7, 38.94], [-10.29, -8.7, 37.33], [-8.99, -10.89, 35.39], [-7.7, -8.7, 33.55], [-10.24, -8.69, 31.68], [-8.95, -10.82, 29.72], [-11.51, -10.71, 28.12], [-5.19, -4.33, 52.71], [-3.88, -2.14, 51.09], [-6.44, -2.14, 49.14], [-5.13, -4.33, 47.31], [-3.83, -2.15, 45.47], [-6.4, -2.14, 43.53], [-5.1, -4.33, 41.92], [-3.86, -2.15, 38.94], [-6.43, -2.15, 37.33], [-5.13, -4.33, 35.39], [-3.84, -2.14, 33.55], [-6.41, -2.12, 31.79], [-5.15, -4.29, 29.82], [-7.66, -4.36, 27.97], [-1.32, -2.14, 52.71], [-3.88, -10.88, 51.09], [-6.44, -10.88, 49.14], [-1.26, -2.14, 47.31], [-11.56, -10.89, 45.47], [-6.4, -10.88, 43.53], [-1.24, -2.15, 41.92], [-3.86, -10.89, 38.94], [-6.43, -10.89, 37.33], [-1.27, -2.15, 35.39], [-11.57, -10.89, 33.55], [-6.36, -10.92, 31.62], [-1.35, -2.12, 29.73], [-3.82, -2.24, 28.17], [-9.05, -6.51, 52.71], [-7.75, -4.32, 51.09], [-2.58, -4.33, 49.14], [-8.99, -6.51, 47.31], [-7.7, -4.33, 45.47], [-2.54, -4.33, 43.53], [-8.97, -6.52, 41.92], [-7.72, -4.33, 38.94], [-2.56, -4.33, 37.33], [-8.99, -6.52, 35.39], [-7.7, -4.33, 33.55], [-2.49, -4.33, 31.6], [-8.95, -6.46, 29.68], [-3.81, -6.37, 28.23]], "largest_force_eV_per_A": 0.053}, "run_times": ["structure search with the learned potential PET-MAD and D3 (150 atoms): 273 s on 16 vCPUs (AMD EPYC).", "r²SCAN+rVV10 potentials and edges of a bulk crystal in our DFT code, 2 runs (2 to 7 atoms): 6 to 12 s each on 16 vCPUs (AMD EPYC).", "HSE06 band edges of a bulk crystal in our DFT code, 2 runs (2 to 7 atoms): 4 to 11 s each on 16 vCPUs (AMD EPYC).", "r²SCAN+rVV10 relaxation of a slab in our DFT code, 3 runs (70 to 150 atoms): 81 to 556 s each on 16 vCPUs (Intel Xeon).", "r²SCAN+rVV10 single point of a slab in our DFT code, 3 runs (70 to 150 atoms): 25 to 391 s each on 16 vCPUs (Intel Xeon)."]}